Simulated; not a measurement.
{"title": "Ordered monolayers of R–PO(OH)₂ (R = octyl) on bare β-Mo₂N(001)", "method": "Plane-wave PAW DFT in VASP 6.6.1, at 0 K with no vibrations. rev-vdW-DF2 relaxed the structures, and r²SCAN+rVV10, optB88-vdW and BEEF-vdW are single points on those. The three vdW-DFs use VASP's recommended PAW datasets at 500 eV, and r²SCAN+rVV10 harder ones at 600 eV. The single points have real-space projectors, a dipole correction and on a metal a finer mesh of k-points than the relaxations. Smearing is Gaussian, of 0.15 eV on a metal and otherwise 0.03, and energies are extrapolated to none. At each density, rigid molecules with extended chains were packed from random starts, the learned potential PET-MAD-S with D3 relaxed and varied the best of those, and DFT relaxed the lowest few. The free molecule is the lowest of up to four conformers, with its chain extended. A second search on the potential began from the lowest arrangements of the heads and their protons that it had found with ethyl tails.", "known_errors": "This kind of calculation missed our marks against measured monolayers, each of which was compared at its measured density, or else at the one with the lowest energy per molecule. For 33 layers the change of work function was off by 0.5 to 0.6 eV (69 to 87%, by the functional), mostly too negative, which is about as poor as guessing one value. Only 8 of those were measured from a clean face, and there rev-vdW-DF2 was off by 0.4 eV (56%). The tilts of 22 were off by 23° (109%), mostly too large. The thicknesses of 13 were off by 18%, and the densities of 18 by 19%, both mostly too small. The energies are unchecked. A second, harder search of 55 random layers found a packing over 0.1 eV lower for 3 of them, by up to 0.3 eV (16%). It moved their changes of work function, which depend strongly on the packing, by about 0.14 eV (12%) on average, and by up to 1.6 eV. Finer k-points moved 16 layers' energies by at most 0.02 eV (0.3% on average). The layer is a perfect crystal with at most three molecules in its cell, on a flat face. So small a cell can space the heads unevenly, which overstates a layer's crowding. A real layer has disordered chains, domains and pinholes, and may rebuild the face, as thiolates do on Cu, Ag and Au by binding adatoms. The search started from the stated form of the head, with acidic protons free to move, so another form may be lower. No barrier to forming the layer, or to its falling apart, was calculated. The energies leave out the entropy that a gas loses on binding, and any solvent, so they don't by themselves say which density forms. ", "face": {"name": "bare β-Mo₂N(001)", "made": "The slab was cut from the bulk crystal, with 4 atomic layers. The lowest 2 are held at the bulk's places. The best arrangements from annealing with the learned potential PET-MAD-S were at most 0.01 eV lower in DFT. It keeps the lattice constants of r²SCAN+rVV10, and was relaxed again in each layer's own cell.", "caveat": "In r²SCAN+rVV10 this slab is slightly lower with weak magnetic moments, which may be an artefact of the functional. The values here are with no spin.", "known_error": "The values are for the face as it was prepared, unless a doubt says otherwise. "}, "molecule": {"formula": "C₈H₁₉O₃P", "smiles": "OP(=O)(O)CCCCCCCC", "R": "octyl"}, "equation": "R–PO(OH)₂ → RPO₃H* + ½ H₂", "notation": "* marks what is on the face, and a negative energy is downhill from the clean face and the gas. A tilt is from the face's normal, and the thickness runs from the clean face's highest atom to each molecule's highest, both other than H, and is averaged over the cell's molecules. The change of work function is that of the vacuum level over the face, against that under the slab.", "layers": [{"molecules_per_nm²": 3.69, "area_per_molecule_Å²": 27.1, "molecules_in_the_cell": 2, "k_points": "5×7", "energy_of_the_equation_per_molecule_eV": {"r²SCAN+rVV10": -4.03}, "energy_per_area_in_rev-vdW-DF2_eV_per_nm²": -13.9, "work_function_of_the_clean_slab_eV": {"rev-vdW-DF2": 4.14, "r²SCAN+rVV10": 3.8, "optB88-vdW": 4.15, "BEEF-vdW": 4.06}, "tilt_of_each_tail_degrees": [45, 46], "thickness_Å": 10.0, "gauche_bonds_within_the_cell's_tails": 0, "each_molecule's_bonds_to_the_face_Å": ["O–Mo 2.14, O–Mo 2.15, O–Mo 2.16", "O–Mo 2.13, O–Mo 2.21, O–Mo 2.22"], "packings_relaxed_with_the_potential": 236, "DFT's_other_packings_above_it_eV_per_molecule": [0.13, 0.26, 0.31], "doubts": ["Some of these results are doubtful; see the notes after them."], "notes_on_the_results": {"doubts": ["Protons moved as it relaxed. In each cell the molecules have given 1 to the face, where by the equation they give none. The values are of the relaxed structure."]}}], "structure_of_one_layer": {"molecules_per_nm²": 3.69, "cell_Å": [[-3.004, 9.011, 0.0], [-6.007, 0.0, 0.0], [0.0, 0.0, 42.0]], "atoms_Å": ["Mo -6.01 3.00 1.00 held", "N -1.50 1.50 1.11 held", "Mo 0.00 0.00 1.22 held", "Mo -4.51 1.50 2.97 held", "N -3.00 0.00 3.09 held", "Mo -7.51 7.51 3.20 held", "Mo -0.02 0.01 5.05", "N -4.51 7.51 5.03", "Mo -3.01 6.00 5.29", "Mo -7.48 7.55 6.90", "N -6.03 5.97 7.21", "Mo -4.47 7.42 7.10", "Mo -3.00 0.00 1.00 held", "N -7.51 7.51 1.11 held", "Mo -6.01 6.01 1.22 held", "Mo -4.51 7.51 2.97 held", "N -3.00 6.01 3.09 held", "Mo -4.51 4.51 3.20 held", "Mo -5.98 6.00 5.13", "N -1.49 4.49 5.11", "Mo -6.01 3.01 5.37", "Mo -4.62 4.36 7.11", "N -3.00 3.01 7.86", "Mo -1.73 4.57 7.17", "Mo -3.00 6.01 1.00 held", "N -4.51 4.51 1.11 held", "Mo -3.00 3.00 1.22 held", "Mo -1.50 4.51 2.97 held", "N -6.01 3.00 3.09 held", "Mo -1.50 1.50 3.20 held", "Mo -3.02 3.02 5.13", "N -4.51 1.52 5.06", "Mo -2.98 0.00 5.28", "Mo -1.47 1.58 7.06", "N -0.00 0.03 7.09", "Mo -4.31 1.49 7.11", "O 1.41 1.30 9.24", "P 0.29 2.35 9.61", "O -1.07 1.79 9.16", "O 0.63 3.76 9.04", "C 0.33 2.53 11.40", "C 1.76 2.81 11.89", "C 1.82 3.27 13.35", "C 3.26 3.52 13.81", "C 3.36 4.17 15.19", "C 4.80 4.43 15.64", "C 4.89 5.13 17.00", "C 6.33 5.37 17.45", "H 3.02 2.99 8.89", "H -0.09 1.61 11.86", "H -0.35 3.36 11.65", "H 2.22 3.58 11.25", "H 2.37 1.90 11.76", "H 1.34 2.53 14.01", "H 1.24 4.21 13.45", "H 3.77 4.17 13.07", "H 3.82 2.57 13.81", "H 2.80 5.13 15.18", "H 2.85 3.53 15.94", "H 5.35 3.48 15.68", "H 5.31 5.05 14.88", "H 4.36 4.52 17.76", "H 4.35 6.09 16.95", "H 6.38 5.89 18.42", "H 6.88 5.99 16.71", "H 6.88 4.42 17.55", "O -2.17 5.28 9.22", "P -2.68 6.64 9.65", "O -4.06 7.10 9.16", "O -1.57 7.72 9.12", "C -2.61 6.85 11.44", "C -1.18 6.89 12.01", "C -1.11 7.62 13.35", "C 0.32 7.85 13.83", "C 0.39 8.64 15.14", "C 1.82 8.94 15.59", "C 1.90 9.69 16.92", "C 3.33 10.02 17.33", "H -1.70 8.73 9.31", "H -3.24 6.07 11.91", "H -3.12 7.82 11.63", "H -0.51 7.40 11.29", "H -0.79 5.86 12.10", "H -1.69 7.07 14.12", "H -1.61 8.61 13.24", "H 0.87 8.40 13.05", "H 0.83 6.88 13.95", "H -0.16 9.59 15.03", "H -0.13 8.07 15.94", "H 2.39 7.99 15.67", "H 2.33 9.53 14.80", "H 1.41 9.09 17.71", "H 1.31 10.63 16.84", "H 3.37 10.58 18.28", "H 3.84 10.64 16.56", "H 3.93 9.11 17.46"]}, "run_times": ["rev-vdW-DF2 relaxation of a molecule in VASP, with the learned potential PET-MAD-S choosing the steps, 4 runs (31 atoms): 406 to 775 s each on 32 vCPUs (AMD EPYC).", "single points of a molecule in VASP, in rev-vdW-DF2, optB88-vdW, BEEF-vdW (31 atoms): 419 s on 32 vCPUs (AMD EPYC).", "single points of a molecule in VASP, in r²SCAN+rVV10 (31 atoms): 472 s on 32 vCPUs (AMD EPYC).", "rev-vdW-DF2 relaxation of a molecule in VASP, with the learned potential PET-MAD-S choosing the steps (2 atoms): 160 s on 8 vCPUs (AMD EPYC).", "single points of a molecule in VASP, in rev-vdW-DF2, optB88-vdW, BEEF-vdW (2 atoms): 206 s on 8 vCPUs (AMD EPYC).", "single points of a molecule in VASP, in r²SCAN+rVV10 (2 atoms): 183 s on 8 vCPUs (AMD EPYC).", "search over packings with the learned potential PET-MAD-S and D3, 6 runs (60 to 96 atoms): 715 to 1,676 s each on 32 vCPUs (AMD EPYC, Intel Xeon).", "rev-vdW-DF2 relaxation in VASP, with the learned potential PET-MAD-S choosing the steps, 4 runs (96 atoms): 3,280 to 5,217 s each on 32 vCPUs (AMD EPYC, Intel Xeon).", "rev-vdW-DF2 relaxation in VASP, with the learned potential PET-MAD-S choosing the steps, 2 runs (36 atoms): 2,984 to 4,722 s each on 16 vCPUs (AMD EPYC, Intel Xeon).", "single points in VASP, in rev-vdW-DF2, optB88-vdW, BEEF-vdW (96 atoms): 4,576 s on 32 vCPUs (Intel Xeon).", "single points in VASP, in r²SCAN+rVV10, 2 runs (36 to 96 atoms): 7,273 to 7,378 s each on 32 vCPUs (AMD EPYC, Intel Xeon).", "single points in VASP, in rev-vdW-DF2, with spin (96 atoms): 2,146 s on 32 vCPUs (AMD EPYC).", "single points in VASP, in rev-vdW-DF2, optB88-vdW, BEEF-vdW (36 atoms): 5,434 s on 16 vCPUs (AMD EPYC)."]}